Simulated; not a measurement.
{"series": "Reactions of GaH2F in the gas: exchange at Ga–F", "what_changes": "the other molecule", "about": "These values are gathered from the members' own records, and the series may have further members that aren't given here. A pair of members is compared in the methods that have both. The methods disagree on it if two put it in opposite orders, each by more than any stated margin, and it's otherwise too close to tell if one is within that margin. Signs are counted likewise. A percentage is null where the mean size is within the margin. Agreement between methods doesn't show that they're right.", "quantities": [{"quantity": "the reaction's enthalpy at 298 K, in kJ/mol", "methods_and_checks": ["Single points in def2-TZVPD in PySCF, on ωB97X-D3(BJ) structures (or in a few cases ωB97X-V's) that the learned potential OrbMol-v2 proposed, with harmonic thermal terms. Each is one reaction of free molecules in the gas, which was listed by rule, and the pair may react faster in another way. Against measurements on small molecules, ωB97M-V missed three of our five marks. Its reaction enthalpies are off by 7 kJ/mol on average (8%) in 27 cases with no transition metal, which passed, and by 20 (24%) in 14 with one, which missed. Its 16 rates of abstraction are off threefold on average, which passed. Its 12 other rates are off twentyfold, and their changes between like cases by 106%, which missed. The worst are its only two of transition metals: Ti(NMe2)4 with NH3 is ten million times too slow, for no known reason, and Fe(CO)4 with H2, which changes spin, 20,000 times too fast. Its 20 activation energies are off by 7 kJ/mol (42%), which missed. In that order CCSD(T), which lacks that Ti case, is off by 6%, 16%, elevenfold, eightfold and 21%. Four more cases have no calculated rate. Nearly all the rates are of silanes and germanes, and none is of Mo, W, Ru, Rh or Ir, nor of an exchange between centres, a silylation, an addition to an oxo or a transfer of O."], "members": [{"member": "GaH2F + AlH3 → GaH3 + AlH2F", "ωB97M-V": -87.2, "PW6B95-D3(BJ)": -84.9, "PBE0-D3(BJ)": -84.5, "r²SCAN-D4": -85.9}, {"member": "GaH2F + BH3 → GaH3 + BH2F", "ωB97M-V": -49.0, "PW6B95-D3(BJ)": -50.3, "PBE0-D3(BJ)": -50.7, "r²SCAN-D4": -47.0}, {"member": "GaH2F + H2 → GaH3 + HF", "ωB97M-V": 89.5, "PW6B95-D3(BJ)": 93.1, "PBE0-D3(BJ)": 84.6, "r²SCAN-D4": 99.1}, {"member": "GaH2F + SiH4 → GaH3 + SiH3F", "ωB97M-V": -23.3, "PW6B95-D3(BJ)": -19.8, "PBE0-D3(BJ)": -19.1, "r²SCAN-D4": -18.7}], "agreement": {"margin": 4.0, "all methods": {"on_each_member's_sign": {"agree": 4, "disagree": 0}, "on_each_pair's_order": {"agree": 6, "disagree": 0}}, "PW6B95-D3(BJ) against ωB97M-V": {"on_each_member's_sign": {"agree": 4, "disagree": 0}, "on_each_pair's_order": {"agree": 6, "disagree": 0}, "mean_difference": 2.02, "mean_absolute_difference_as_percent_of_the_mean_size": 4.3, "mean_absolute_difference_in_changes_between_members_as_percent_of_their_mean_size": 2.9}, "PBE0-D3(BJ) against ωB97M-V": {"on_each_member's_sign": {"agree": 4, "disagree": 0}, "on_each_pair's_order": {"agree": 6, "disagree": 0}, "mean_difference": 0.075, "mean_absolute_difference_as_percent_of_the_mean_size": 5.4, "mean_absolute_difference_in_changes_between_members_as_percent_of_their_mean_size": 5.7}, "r²SCAN-D4 against ωB97M-V": {"on_each_member's_sign": {"agree": 4, "disagree": 0}, "on_each_pair's_order": {"agree": 6, "disagree": 0}, "mean_difference": 4.37, "mean_absolute_difference_as_percent_of_the_mean_size": 7.0, "mean_absolute_difference_in_changes_between_members_as_percent_of_their_mean_size": 4.9}}}, {"quantity": "the enthalpy of the fastest path's highest saddle over the free reactants at 298 K, in kJ/mol", "methods_and_checks": ["Single points in def2-TZVPD in PySCF, on ωB97X-D3(BJ) structures (or in a few cases ωB97X-V's) that the learned potential OrbMol-v2 proposed, with harmonic thermal terms. Each is one reaction of free molecules in the gas, which was listed by rule, and the pair may react faster in another way. Against measurements on small molecules, ωB97M-V missed three of our five marks. Its reaction enthalpies are off by 7 kJ/mol on average (8%) in 27 cases with no transition metal, which passed, and by 20 (24%) in 14 with one, which missed. Its 16 rates of abstraction are off threefold on average, which passed. Its 12 other rates are off twentyfold, and their changes between like cases by 106%, which missed. The worst are its only two of transition metals: Ti(NMe2)4 with NH3 is ten million times too slow, for no known reason, and Fe(CO)4 with H2, which changes spin, 20,000 times too fast. Its 20 activation energies are off by 7 kJ/mol (42%), which missed. In that order CCSD(T), which lacks that Ti case, is off by 6%, 16%, elevenfold, eightfold and 21%. Four more cases have no calculated rate. Nearly all the rates are of silanes and germanes, and none is of Mo, W, Ru, Rh or Ir, nor of an exchange between centres, a silylation, an addition to an oxo or a transfer of O."], "members": [{"member": "GaH2F + H2 → GaH3 + HF", "ωB97M-V": 100.0, "PW6B95-D3(BJ)": 101.3, "PBE0-D3(BJ)": 88.2, "r²SCAN-D4": 87.7}, {"member": "GaH2F + SiH4 → GaH3 + SiH3F", "ωB97M-V": 20.2, "PW6B95-D3(BJ)": 16.6, "PBE0-D3(BJ)": 15.8, "r²SCAN-D4": 11.1}], "agreement": {"margin": 4.0, "all methods": {"on_each_member's_sign": {"agree": 2, "disagree": 0}, "on_each_pair's_order": {"agree": 1, "disagree": 0}}, "PW6B95-D3(BJ) against ωB97M-V": {"on_each_member's_sign": {"agree": 2, "disagree": 0}, "on_each_pair's_order": {"agree": 1, "disagree": 0}, "mean_difference": -1.15, "mean_absolute_difference_as_percent_of_the_mean_size": 4.1, "mean_absolute_difference_in_changes_between_members_as_percent_of_their_mean_size": 6.1}, "PBE0-D3(BJ) against ωB97M-V": {"on_each_member's_sign": {"agree": 2, "disagree": 0}, "on_each_pair's_order": {"agree": 1, "disagree": 0}, "mean_difference": -8.1, "mean_absolute_difference_as_percent_of_the_mean_size": 13.5, "mean_absolute_difference_in_changes_between_members_as_percent_of_their_mean_size": 9.3}, "r²SCAN-D4 against ωB97M-V": {"on_each_member's_sign": {"agree": 2, "disagree": 0}, "on_each_pair's_order": {"agree": 1, "disagree": 0}, "mean_difference": -10.7, "mean_absolute_difference_as_percent_of_the_mean_size": 17.8, "mean_absolute_difference_in_changes_between_members_as_percent_of_their_mean_size": 4.0}}}]}